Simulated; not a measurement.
{"material": "amorphous Si₉₅Y₅ oxynitride with 24% N", "family": "silicate, aluminate and oxynitride glasses", "design": {"Al": 0, "Mg": 0, "Sr": 0, "La": 0, "Y": 5, "Sc": 0, "Ta": 0, "Ti": 0, "nitrogen": 24}, "nominal_atomic_percent": {"Si": 34.38, "Y": 1.81, "O": 48.5, "N": 15.31}, "method": "One small cell of this glass, which a learned potential quenched from the melt. r²SCAN in the DFT code relaxed the atoms without spin, in a cell whose volume the potential had set, and HSE06 was run on the result. A gap lies between a cell's highest filled and lowest empty levels at Γ, so tail and defect states count. The formation energy is from the elements' crystals and O₂ and N₂ molecules, with no correction. The quench is many orders of magnitude faster than any real melt's, and the glass has no hydrogen or pores, so a deposited film may be denser or lighter. This composition may crystallise, unmix or lose nitrogen when it is really melted.", "check_against_measurements": "None of these values has been checked against measurements.", "atoms_in_the_cell": {"N": 13, "O": 40, "Si": 29, "Y": 1}, "shows_crystalline_order": false, "formation_energy_ev_per_atom": -2.407, "r2scan_gap_ev": 2.124, "hse06_gap_ev": 3.023, "relaxation": {"converged": true, "steps": 12, "energy_change_ev": -0.158, "largest_force_left_ev_per_angstrom": 0.031}, "structure_from_the_learned_potential": {"cubic_cell_side_angstrom": 10.369, "positions_angstrom": {"N": [[6.464, 10.161, 2.103], [3.497, 6.433, 8.927], [8.782, 3.661, 2.552], [9.88, 3.39, 7.693], [2.951, 8.775, 8.538], [9.0, 9.279, 3.42], [3.697, 9.354, 3.234], [0.357, 5.272, 6.014], [3.818, 3.746, 9.774], [1.685, 2.46, 5.741], [7.999, 6.195, 6.666], [1.189, 10.265, 4.388], [8.636, 3.598, 5.308]], "O": [[1.209, 7.489, 0.055], [7.318, 2.092, 1.033], [9.952, 6.06, 1.619], [1.538, 0.111, 7.093], [7.184, 0.019, 9.862], [2.279, 6.044, 2.002], [7.361, 1.966, 6.828], [6.349, 9.39, 4.339], [0.984, 8.05, 2.791], [5.602, 8.378, 9.304], [3.288, 1.539, 3.88], [1.629, 2.489, 10.316], [0.917, 4.803, 9.681], [1.91, 0.598, 1.83], [0.841, 7.193, 7.794], [8.937, 3.657, 10.226], [4.932, 1.292, 0.447], [6.116, 10.182, 7.476], [4.625, 1.705, 6.157], [3.319, 1.154, 8.755], [9.728, 1.18, 6.152], [5.327, 5.757, 0.424], [8.87, 5.914, 4.052], [6.326, 3.354, 3.842], [3.86, 3.862, 4.877], [2.577, 6.908, 5.585], [7.924, 1.342, 3.869], [5.855, 5.347, 5.493], [0.127, 7.922, 5.339], [9.122, 5.916, 9.056], [5.3, 7.4, 7.03], [7.367, 5.921, 1.946], [8.093, 8.386, 8.361], [5.621, 2.248, 8.52], [5.34, 7.655, 2.391], [2.18, 3.882, 7.793], [1.127, 0.054, 9.723], [5.798, 5.202, 8.247], [9.898, 1.503, 1.062], [4.912, 5.369, 3.041]], "Si": [[0.989, 6.882, 1.572], [6.212, 6.035, 6.889], [9.789, 4.407, 9.113], [8.856, 2.483, 6.587], [4.387, 2.121, 9.532], [2.539, 0.211, 3.301], [6.457, 0.772, 0.759], [7.918, 2.946, 3.884], [8.792, 5.393, 2.517], [9.045, 5.251, 5.516], [8.793, 2.697, 1.129], [5.254, 4.426, 4.336], [5.354, 9.239, 3.012], [3.377, 2.36, 5.256], [2.139, 3.745, 9.432], [5.89, 1.41, 7.171], [6.771, 9.347, 8.721], [2.018, 7.372, 9.018], [2.249, 10.324, 8.526], [7.619, 10.129, 3.48], [5.799, 6.173, 1.885], [1.081, 6.855, 6.132], [4.619, 5.23, 9.433], [0.978, 3.766, 6.704], [4.388, 7.83, 8.355], [1.038, 1.122, 0.592], [8.741, 6.986, 7.958], [0.101, 8.917, 3.978], [0.922, 0.875, 5.794]], "Y": [[3.206, 7.154, 3.541]]}}, "structure_relaxed_by_dft": {"cubic_cell_side_angstrom": 10.369, "positions_angstrom": {"N": [[6.493, 10.156, 2.088], [3.518, 6.473, 8.995], [8.793, 3.661, 2.56], [9.903, 3.35, 7.711], [2.956, 8.812, 8.585], [8.984, 9.222, 3.453], [3.69, 9.338, 3.155], [0.348, 5.257, 6.031], [3.825, 3.76, 9.78], [1.702, 2.441, 5.757], [7.909, 6.153, 6.649], [1.197, 10.239, 4.386], [8.637, 3.568, 5.325]], "O": [[1.175, 7.525, 0.053], [7.321, 2.11, 1.031], [9.978, 6.055, 1.657], [1.542, 0.12, 7.102], [7.207, 0.065, 9.838], [2.31, 6.065, 1.92], [7.38, 1.914, 6.848], [6.328, 9.39, 4.321], [1.009, 8.012, 2.832], [5.571, 8.439, 9.363], [3.322, 1.485, 3.898], [1.635, 2.512, 10.316], [0.921, 4.812, 9.674], [1.908, 0.635, 1.84], [0.982, 7.152, 7.779], [8.924, 3.701, 10.229], [4.945, 1.284, 0.434], [6.055, 10.193, 7.492], [4.637, 1.739, 6.16], [3.32, 1.192, 8.752], [9.741, 1.158, 6.13], [5.411, 5.75, 0.399], [8.854, 5.896, 4.081], [6.352, 3.363, 3.869], [3.843, 3.841, 4.809], [2.589, 6.824, 5.537], [7.925, 1.326, 3.868], [5.736, 5.407, 5.447], [0.15, 7.902, 5.374], [9.139, 5.929, 9.028], [5.276, 7.444, 7.062], [7.397, 5.941, 1.969], [8.0, 8.36, 8.363], [5.632, 2.279, 8.524], [5.377, 7.653, 2.385], [2.193, 3.904, 7.789], [1.123, 0.091, 9.729], [5.76, 5.209, 8.213], [9.896, 1.521, 1.057], [4.92, 5.342, 2.982]], "Si": [[1.0, 6.895, 1.571], [6.118, 6.055, 6.848], [9.805, 4.403, 9.112], [8.869, 2.446, 6.597], [4.397, 2.131, 9.539], [2.537, 0.188, 3.295], [6.47, 0.777, 0.761], [7.931, 2.924, 3.882], [8.807, 5.396, 2.54], [9.043, 5.219, 5.528], [8.798, 2.713, 1.128], [5.24, 4.419, 4.28], [5.353, 9.249, 2.981], [3.382, 2.35, 5.241], [2.146, 3.752, 9.425], [5.881, 1.428, 7.176], [6.726, 9.387, 8.737], [2.028, 7.396, 9.043], [2.245, 10.356, 8.539], [7.623, 10.097, 3.483], [5.831, 6.187, 1.878], [1.121, 6.833, 6.135], [4.623, 5.247, 9.444], [0.988, 3.747, 6.708], [4.373, 7.872, 8.403], [1.04, 1.15, 0.599], [8.535, 6.924, 7.98], [0.094, 8.883, 3.997], [0.937, 0.856, 5.782]], "Y": [[3.232, 7.136, 3.51]]}}, "run_times": ["a learned potential's quench at 7 K/ps in LAMMPS, 4 melts to a run, 4 runs (398 atoms): 3,348 to 3,700 s each on 4 vCPUs (Intel Xeon).", "a learned potential's quench of 6 small cells in LAMMPS (80 atoms): 256 s on 4 vCPUs (AMD EPYC).", "r²SCAN relaxation, 6 runs (80 to 83 atoms): 33 to 58 s each on 16 vCPUs (Intel Xeon).", "r²SCAN single point, 6 runs (80 to 83 atoms): 5 to 13 s each on 16 vCPUs (AMD EPYC, Intel Xeon).", "HSE06 single point, 6 runs (80 to 83 atoms): 18 to 51 s each on 16 vCPUs (Intel Xeon)."]}